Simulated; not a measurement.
{"material": "I4/mcm SrS₂(100) on P-3m1 CaZn₂As₂(10-11)", "family": "junctions of semiconductors and insulators", "design": {"substrate": "CaZn2As2", "film": "SrS2", "fit": 1}, "method": "One abrupt interface between two stoichiometric slabs in vacuum, at 0 K, with the film strained to the substrate. Indices are on the axes of each space group's standard setting. Each crystal was relaxed beforehand in r²SCAN+rVV10 in VASP. The learned potential PET-MAD ranked its faces and endings, and with D3 chose the arrangement, and but for magnetic metals and some other magnets set the film's thinning and inner displacements and each slab's far face, which DFT holds as they are. r²SCAN+rVV10 in our DFT code (PAW, 480 eV, dipole correction) relaxed up to 6 Å on each side of the interface, and the same atoms of each slab alone, for up to three pairs of endings. The values are those of the pair with the highest work of separation less the cost of its two cuts, which is the potential's less what the bare slabs gain in DFT. Band edges are those of the unstrained bulk crystals in HSE06, plus any spin–orbit shift from r²SCAN in VASP, lined up by the atoms' potentials in each slab's middle, and followed to the interface along any field there.", "check_against_measurements": {"summary": "The valence offsets were compared with published measurements on 103 pairs, whatever face was measured, and the conduction offsets on 40, many of them derived from measured gaps. They were 0.91 and 0.93 eV off (root mean square). Half of the valence offsets were within 0.38 eV, but 19 missed by over 1 eV, and the worst by 3.9 eV. Sorted afterwards, those with a face that is said to be made neutral by a partly filled plane, or with a warning of a field, did no better than predicting no change, and those with a gap of over 6 eV were about 1.2 eV off. The work and the dipole are unchecked. About a fifth of the library was added after this comparison: most of its magnets, ordered alloys and semimetals, every crystal of over 24 atoms, and those with Pr, Nd or a noble gas.", "properties": {"valence offset": {"bar": "missed, with a mean error in a change of 0.92 eV, against a bar of 0.35 and 1.76 for predicting no change", "least_change_taken_as_resolved": "0.95 eV"}, "conduction offset": {"bar": "missed, with a mean error in a change of 0.70 eV, against a bar of 0.35 and 1.42 for predicting no change", "least_change_taken_as_resolved": "0.95 eV"}}}, "known_limit": "Our DFT code often warns that a k-mesh, which is shifted off Γ, lacks the crystal's symmetry. For 107 bulk crystals with that warning, the HSE06 gaps were within 0.1 eV of VASP's. Its effect on the slabs is untested.", "warnings": ["Nothing tests how far the two crystals would react in time, or whether this interface could be grown. Other faces, endings or oxygen contents can give very different values."], "substrate": {"formula": "CaZn2As2", "space_group": "P-3m1", "lattice_lengths_A": [4.134, 4.134, 6.963], "face": "(10-11)", "cells_in_the_ending": 1, "outer_planes_before_relaxing": "Zn, CaAs at 0.8 Å, As at 1.2 Å, Zn at 1.9 Å", "on_the_relaxed_bare_face": "each element's outermost atom lies at a depth of 0.0 Å for Zn, 0.1 Å for As and 0.4 Å for Ca", "hse06_gap_eV": 1.21, "r2scan_rvv10_gap_without_spin_orbit_coupling_eV": 0.89, "spin_orbit_coupling_included": true, "bare_ionisation_energy_eV": 3.99, "bare_electron_affinity_eV": 2.78}, "film": {"formula": "SrS2", "space_group": "I4/mcm", "lattice_lengths_A": [6.103, 6.103, 7.635], "face": "(100)", "cells_in_the_ending": 1, "outer_planes_before_relaxing": "S₂, Sr₂ at 0.7 Å, S₂ at 1.5 Å", "on_the_relaxed_bare_face": "each element's outermost atom lies at a depth of 0.0 Å for S and 0.9 Å for Sr", "note": "The lattice lengths are the unstrained crystal's, and the bare levels the strained film's.", "hse06_gap_eV": 2.38, "r2scan_rvv10_gap_without_spin_orbit_coupling_eV": 1.68, "spin_orbit_coupling_included": true, "bare_ionisation_energy_eV": 4.87, "bare_electron_affinity_eV": 2.5}, "fit": "2 cells of SrS₂(100) on 3 of CaZn₂As₂(10-11), with [01-1] along [1-10-1], in 97.1 Å² and 177 atoms; the film is strained by +2.5% and +1.6% in the plane and −1.8% along its normal", "values": {"valence_offset_eV": -1.1, "conduction_offset_eV": 0.06, "work_of_separation_J_per_m2": 0.66, "shortest_distance_across_A": 2.34, "interface_dipole_eV": -0.22, "alignment": "between types I and II, as the two conduction edges are nearly level"}, "standard_errors": {}, "definitions": {"valence_offset_eV": "The film's valence edge less the substrate's.", "conduction_offset_eV": "The film's conduction edge less the substrate's.", "work_of_separation_J_per_m2": "The energy to part the interface into two relaxed slabs, with the film still strained.", "shortest_distance_across_A": "The shortest distance between an atom of the substrate and one of the film.", "interface_dipole_eV": "How far joining raises the film's levels against the substrate's, from where a common vacuum level puts them."}, "search": ["the learned potential PET-MAD, with D3's dispersion, relaxed 32 placings, and has a work of separation of 0.71 J/m² for this one", "CaZn₂As₂ ends, before relaxing and in one cell of its face, in Zn, CaAs at 0.8 Å, As at 1.2 Å, Zn at 1.9 Å", "SrS₂ ends, before relaxing and in one cell of its face, in S₂, Sr₂ at 0.7 Å, S₂ at 1.5 Å"], "other_endings": [], "bonding": "shortest distance across 2.34 Å (S–Zn, the film's atom first); contacts within 1.17 times their covalent radii and 0.7 Å of both atoms' shortest: S–Zn 2.1 per nm² at 2.34–2.51 Å, S–Ca 2.1 per nm² at 2.79–2.95 Å, Sr–As 3.1 per nm² at 3.28–3.49 Å", "structure": {"cell_A": [[-6.2, -7.829, 0.0], [6.2, -7.829, 0.0], [0.0, 0.0, 51.84]], "symbols": "Zn As Ca As Zn Zn As Ca As Zn Zn As Ca As Zn Zn As Ca As Zn Zn As Ca As Zn Zn As Ca As Zn Zn As Ca As Zn Zn As Ca As Zn Zn As Ca As Zn Zn As Ca As Zn Zn As Ca As Zn Zn As Ca As Zn Zn As Ca As Zn Zn As Ca As Zn Zn As Ca As Zn Zn As Ca As Zn Zn As Ca As Zn Zn As Ca As Zn Zn As Ca As Zn Zn As Ca As Zn Zn As Ca As Zn S S Sr Sr S S S S Sr Sr S S S S Sr Sr S S S S Sr Sr S S S S Sr Sr S S S S Sr Sr S S S S Sr Sr S S S S Sr Sr S S S S Sr Sr S S S S Sr Sr S S S S Sr Sr S S S S Sr Sr S S", "substrate_atoms": 105, "positions_from_the_learned_potential_A": [[-2.07, -5.39, 6.56], [-0.0, -4.12, 6.68], [4.12, -9.84, 7.0], [-2.08, -7.73, 7.13], [-0.01, -6.6, 8.03], [0.0, -3.77, 9.18], [4.13, -10.34, 9.91], [-0.0, -0.36, 10.15], [-0.0, -6.04, 10.43], [-2.07, -4.8, 11.1], [4.13, -9.93, 12.39], [0.0, -0.87, 13.1], [0.0, -6.55, 13.34], [-2.07, -4.4, 13.57], [0.0, -3.17, 14.28], [-0.0, -0.46, 15.57], [0.0, -7.06, 16.28], [-2.07, -4.91, 16.52], [-0.0, -2.76, 16.76], [4.13, -9.36, 17.46], [-0.0, -6.65, 18.76], [-2.07, -5.42, 19.47], [0.0, -3.27, 19.7], [4.13, -8.95, 19.94], [-2.07, -7.72, 20.65], [-2.07, -5.02, 21.94], [-0.02, -3.79, 22.62], [4.13, -9.44, 22.93], [-2.06, -7.31, 23.1], [-0.02, -6.04, 23.93], [-0.02, -3.27, 25.07], [4.19, -9.85, 25.96], [-2.19, -7.77, 25.99], [-0.11, -5.59, 26.45], [-2.28, -4.33, 26.78], [2.06, -5.39, 6.56], [-2.07, -11.95, 6.68], [-4.14, -9.84, 7.0], [2.06, -7.73, 7.13], [4.13, -6.6, 8.03], [-2.07, -11.6, 9.18], [-4.14, -10.34, 9.91], [-2.07, -8.19, 10.15], [4.13, -6.04, 10.43], [2.07, -4.8, 11.1], [-4.13, -9.93, 12.39], [-2.07, -8.7, 13.1], [4.13, -6.55, 13.34], [2.07, -4.4, 13.57], [-2.07, -11.0, 14.28], [-2.07, -8.29, 15.57], [4.13, -7.06, 16.28], [2.07, -4.91, 16.52], [-2.07, -10.59, 16.76], [-4.13, -9.36, 17.46], [4.13, -6.65, 18.76], [2.07, -5.42, 19.47], [-2.07, -11.1, 19.7], [-4.13, -8.95, 19.94], [2.07, -7.72, 20.65], [2.07, -5.02, 21.94], [-2.05, -11.63, 22.59], [-4.14, -9.5, 22.87], [2.04, -7.29, 23.17], [4.16, -6.11, 23.85], [-2.11, -11.13, 25.01], [-4.11, -9.98, 25.77], [2.05, -7.8, 26.23], [4.16, -5.74, 26.32], [2.07, -4.37, 26.85], [-0.0, -13.22, 6.56], [2.06, -11.95, 6.68], [-0.01, -9.84, 7.0], [-0.01, -15.56, 7.13], [-4.14, -6.6, 8.03], [2.07, -11.6, 9.18], [-0.0, -10.34, 9.91], [2.06, -8.19, 10.15], [-4.14, -6.04, 10.43], [0.0, -12.63, 11.1], [-0.0, -9.93, 12.39], [2.07, -8.7, 13.1], [-4.13, -6.55, 13.34], [-0.0, -12.23, 13.57], [2.07, -11.0, 14.28], [2.07, -8.29, 15.57], [-4.13, -7.06, 16.28], [0.0, -12.74, 16.52], [2.07, -10.59, 16.76], [0.0, -9.36, 17.46], [-4.13, -6.65, 18.76], [0.0, -13.25, 19.47], [2.07, -11.1, 19.7], [-0.0, -8.95, 19.94], [0.0, -15.55, 20.65], [-0.0, -12.85, 21.94], [2.07, -11.54, 22.59], [-0.01, -9.46, 22.93], [0.0, -15.17, 23.08], [-4.14, -6.05, 23.65], [2.11, -11.02, 25.07], [-0.09, -9.92, 25.99], [-6.03, -7.84, 26.08], [-4.16, -5.63, 26.03], [-0.01, -12.3, 26.36], [0.02, -4.11, 45.28], [4.36, -8.03, 45.28], [2.19, -9.99, 44.42], [2.19, -6.07, 44.42], [-1.59, -4.11, 43.9], [-0.23, -8.03, 43.9], [2.89, -8.03, 42.24], [1.49, -4.11, 42.24], [-0.91, -6.07, 41.56], [-0.91, -9.99, 41.56], [1.39, -8.03, 40.74], [-3.22, -4.11, 40.74], [-0.16, -4.11, 39.26], [4.53, -8.03, 39.26], [2.19, -9.99, 38.53], [2.19, -6.07, 38.53], [-1.67, -4.11, 37.79], [-0.16, -8.03, 37.79], [2.94, -8.03, 36.26], [1.43, -4.11, 36.26], [-0.91, -6.07, 35.53], [-0.91, -9.99, 35.53], [1.43, -8.03, 34.79], [2.94, -11.94, 34.79], [-0.13, -4.11, 33.37], [4.52, -8.03, 33.32], [2.18, -10.01, 32.52], [2.19, -6.07, 32.58], [-1.59, -4.11, 31.83], [-0.23, -8.1, 31.75], [2.98, -8.05, 30.28], [1.34, -4.05, 30.38], [-0.78, -6.07, 29.65], [-0.89, -10.02, 29.42], [1.4, -8.08, 28.9], [-2.98, -4.13, 29.1], [0.02, -11.94, 45.28], [-1.84, -8.03, 45.28], [-4.01, -9.99, 44.42], [-4.01, -6.07, 44.42], [-1.59, -11.94, 43.9], [5.97, -8.03, 43.9], [-3.31, -8.03, 42.24], [1.49, -11.94, 42.24], [-0.91, -13.9, 41.56], [-0.91, -2.16, 41.56], [-4.81, -8.03, 40.74], [2.98, -4.11, 40.74], [-0.16, -11.94, 39.26], [-1.67, -8.03, 39.26], [-4.01, -9.99, 38.53], [-4.01, -6.07, 38.53], [-1.67, -11.94, 37.79], [6.04, -8.03, 37.79], [-3.26, -8.03, 36.26], [1.43, -11.94, 36.26], [-0.91, -13.9, 35.53], [-0.91, -2.16, 35.53], [-4.77, -8.03, 34.79], [2.94, -4.11, 34.79], [-0.13, -11.94, 33.28], [-1.71, -8.03, 33.26], [-4.0, -9.96, 32.53], [-4.01, -6.07, 32.46], [-1.61, -11.91, 31.77], [6.0, -8.02, 31.8], [-3.26, -8.03, 29.89], [1.35, -12.0, 30.07], [-1.01, -13.92, 29.61], [-0.92, -2.14, 29.6], [-5.09, -8.01, 28.8], [2.93, -4.18, 29.0]], "relaxed_positions_A": [[-2.07, -5.39, 6.56], [-0.0, -4.12, 6.68], [4.12, -9.84, 7.0], [-2.08, -7.73, 7.13], [-0.01, -6.6, 8.03], [0.0, -3.77, 9.18], [4.13, -10.34, 9.91], [-0.0, -0.36, 10.15], [-0.0, -6.04, 10.43], [-2.07, -4.8, 11.1], [4.13, -9.93, 12.39], [0.0, -0.87, 13.1], [0.0, -6.55, 13.34], [-2.07, -4.4, 13.57], [0.0, -3.17, 14.28], [0.0, -0.46, 15.57], [0.0, -7.06, 16.28], [-2.07, -4.91, 16.52], [0.0, -2.76, 16.76], [4.13, -9.36, 17.46], [0.0, -6.65, 18.76], [-2.07, -5.42, 19.47], [0.0, -3.27, 19.7], [4.13, -8.95, 19.94], [-2.07, -7.72, 20.65], [-2.07, -5.02, 21.94], [-0.01, -3.8, 22.64], [4.14, -9.44, 22.92], [-2.05, -7.31, 23.1], [-0.02, -6.03, 23.92], [-0.01, -3.26, 25.08], [4.2, -9.85, 26.0], [-2.17, -7.78, 25.96], [-0.09, -5.62, 26.46], [-2.23, -4.35, 26.74], [2.06, -5.39, 6.56], [-2.07, -11.95, 6.68], [-4.14, -9.84, 7.0], [2.06, -7.73, 7.13], [4.13, -6.6, 8.03], [-2.07, -11.6, 9.18], [-4.14, -10.34, 9.91], [-2.07, -8.19, 10.15], [4.13, -6.04, 10.43], [2.07, -4.8, 11.1], [-4.13, -9.93, 12.39], [-2.07, -8.7, 13.1], [4.13, -6.55, 13.34], [2.07, -4.4, 13.57], [-2.07, -11.0, 14.28], [-2.07, -8.29, 15.57], [4.13, -7.06, 16.28], [2.07, -4.91, 16.52], [-2.07, -10.59, 16.76], [-4.13, -9.36, 17.46], [4.13, -6.65, 18.76], [2.07, -5.42, 19.47], [-2.07, -11.1, 19.7], [-4.13, -8.95, 19.94], [2.07, -7.72, 20.65], [2.07, -5.02, 21.94], [-2.05, -11.64, 22.62], [-4.13, -9.49, 22.87], [2.05, -7.29, 23.18], [4.16, -6.11, 23.86], [-2.09, -11.11, 25.03], [-4.1, -9.98, 25.8], [2.06, -7.8, 26.21], [4.17, -5.76, 26.36], [2.08, -4.4, 26.83], [-0.0, -13.22, 6.56], [2.06, -11.95, 6.68], [-0.01, -9.84, 7.0], [-0.01, -15.56, 7.13], [-4.14, -6.6, 8.03], [2.07, -11.6, 9.18], [-0.0, -10.34, 9.91], [2.06, -8.19, 10.15], [-4.14, -6.04, 10.43], [0.0, -12.63, 11.1], [0.0, -9.93, 12.39], [2.07, -8.7, 13.1], [-4.13, -6.55, 13.34], [0.0, -12.23, 13.57], [2.07, -11.0, 14.28], [2.07, -8.29, 15.57], [-4.13, -7.06, 16.28], [0.0, -12.74, 16.52], [2.07, -10.59, 16.76], [0.0, -9.36, 17.46], [-4.13, -6.65, 18.76], [0.0, -13.25, 19.47], [2.07, -11.1, 19.7], [0.0, -8.95, 19.94], [0.0, -15.55, 20.65], [0.0, -12.85, 21.94], [2.07, -11.55, 22.63], [0.0, -9.45, 22.91], [0.0, -15.16, 23.09], [-4.15, -6.06, 23.7], [2.1, -11.03, 25.1], [-0.07, -9.92, 26.01], [-6.04, -7.82, 26.04], [-4.15, -5.65, 26.11], [0.0, -12.3, 26.4], [0.0, -4.12, 45.27], [4.35, -8.03, 45.27], [2.18, -9.99, 44.41], [2.18, -6.08, 44.41], [-1.6, -4.12, 43.9], [-0.24, -8.03, 43.89], [2.88, -8.03, 42.24], [1.48, -4.12, 42.24], [-0.92, -6.08, 41.55], [-0.92, -9.99, 41.55], [1.38, -8.03, 40.74], [-3.23, -4.12, 40.74], [-0.17, -4.12, 39.26], [4.52, -8.03, 39.26], [2.17, -9.99, 38.52], [2.18, -6.08, 38.52], [-1.68, -4.12, 37.78], [-0.17, -8.03, 37.78], [2.93, -8.03, 36.26], [1.42, -4.12, 36.26], [-0.93, -6.08, 35.52], [-0.92, -9.99, 35.52], [1.42, -8.03, 34.79], [2.93, -11.95, 34.79], [-0.15, -4.12, 33.37], [4.52, -8.03, 33.32], [2.17, -10.02, 32.5], [2.17, -6.07, 32.55], [-1.6, -4.12, 31.82], [-0.26, -8.1, 31.73], [2.97, -8.05, 30.29], [1.3, -4.06, 30.37], [-0.82, -6.07, 29.64], [-0.9, -10.03, 29.4], [1.39, -8.09, 28.9], [-3.03, -4.11, 29.1], [0.0, -11.95, 45.27], [-1.85, -8.03, 45.27], [-4.02, -9.99, 44.41], [-4.02, -6.08, 44.41], [-1.6, -11.95, 43.9], [5.96, -8.03, 43.89], [-3.32, -8.03, 42.24], [1.48, -11.95, 42.24], [-0.92, -13.91, 41.55], [-0.92, -2.16, 41.55], [-4.82, -8.03, 40.74], [2.97, -4.12, 40.74], [-0.17, -11.95, 39.26], [-1.68, -8.03, 39.26], [-4.03, -9.99, 38.52], [-4.02, -6.08, 38.52], [-1.68, -11.95, 37.78], [6.03, -8.03, 37.78], [-3.27, -8.03, 36.26], [1.42, -11.95, 36.26], [-0.93, -13.91, 35.52], [-0.92, -2.16, 35.52], [-4.78, -8.03, 34.79], [2.93, -4.12, 34.79], [-0.15, -11.94, 33.28], [-1.72, -8.04, 33.26], [-4.02, -9.96, 32.52], [-4.02, -6.08, 32.45], [-1.61, -11.91, 31.76], [5.99, -8.03, 31.79], [-3.27, -8.04, 29.91], [1.32, -12.0, 30.11], [-1.03, -13.92, 29.61], [-0.95, -2.15, 29.59], [-5.09, -8.01, 28.83], [2.9, -4.2, 29.01]], "largest_force_eV_per_A": 0.036}, "run_times": ["structure search with the learned potential PET-MAD and D3 (177 atoms): 332 s on 16 vCPUs (AMD EPYC).", "r²SCAN+rVV10 potentials and edges of a bulk crystal in our DFT code, 2 runs (5 to 6 atoms): 5 to 8 s each on 16 vCPUs (AMD EPYC, Intel Xeon).", "HSE06 band edges of a bulk crystal in our DFT code, 2 runs (5 to 6 atoms): 10 to 12 s each on 16 vCPUs (AMD EPYC, Intel Xeon).", "r²SCAN+rVV10 relaxation of a slab in our DFT code, 3 runs (72 to 177 atoms): 84 to 397 s each on 16 vCPUs (AMD EPYC, Intel Xeon).", "r²SCAN+rVV10 single point of a slab in our DFT code, 3 runs (72 to 177 atoms): 51 to 144 s each on 16 vCPUs (AMD EPYC, Intel Xeon)."]}